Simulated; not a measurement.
{"formula": "Fr2KInF6", "space_group": "Fm-3m", "property": "orbital make-up of the electronic states", "method": {"name": "r²SCAN, with Löwdin's projections of the states", "program": "our DFT code", "known_error": "In our tests on 61 crystals, our DFT code and VASP agreed within 0.05 eV on a centre and 1 point on a share nine times in ten, but another choice of orbitals often changes a share by 10 to 60% of itself, and typically moves a centre by 0.1 eV, or by 0.3 for an early metal's d and 0.7 for a metal's p."}, "notes": ["Our DFT code projects the states on free atoms' orbitals, made orthogonal by Löwdin's method, and our own script averages over energy, so counts and shares are approximate.", "A shell's centre is the mean energy of the middle 80% of its filled states, over all its element's atoms, and its marks are the means around their 10% and 90% points. Its count includes its share of the bonds, so a formally empty shell has one too.", "What a shell has below the lowest energy that is counted, as in the 2s bands of N, O and F, is left out, so its count can be short.", "Energies are from the valence-band top, and states are counted down to −12 eV, or −17 for K 3p and In 5s. A shell may have gaps between its marks, so its centre is a mean and needn't be a level. Weight in a distant band can pull a mark far out, and the centre too.", "The shares of the highest filled and the lowest empty state are means over any states that are degenerate with them. Those within 0.3 eV can differ, since a flatter band nearby can outweigh that state.", "These states are calculated without spin–orbit coupling, which would split In 5p.", "The remaining notes are on the crystal's structure and ground state.", "Nearly all the compounds of Fr from which the hull is built are copies of like elements' compounds, so a missing competing phase is likelier than usual.", "The gap of a halide in r²SCAN is typically 25 to 35% too narrow, by our tests.", "With spin–orbit coupling a gap in r²SCAN is usually too narrow, so it needn't be nearer the real one than the gap without."], "caution": "Some of these results are doubtful; see the notes after them.", "values": {"filled_shells": {"K 3p": {"electrons_per_atom": 6.0, "centre_eV": -9.12, "lower_mark_eV": -9.1, "upper_mark_eV": -9.1}, "In 5s": {"electrons_per_atom": 0.4, "centre_eV": -3.29, "lower_mark_eV": -3.4, "upper_mark_eV": -3.2}, "In 5p": {"electrons_per_atom": 0.6, "centre_eV": -2.06, "lower_mark_eV": -3.5, "upper_mark_eV": -1.4}, "F 2p": {"electrons_per_atom": 5.7, "centre_eV": -0.62, "lower_mark_eV": -2.4, "upper_mark_eV": -0.1}}, "shares_within_0.3_eV_of_the_valence_band_top_percent": {"F 2p": 94, "the rest": 6}, "shares_within_0.3_eV_of_the_conduction_band_bottom_percent": {"In 5s": 19, "F 2p": 9, "the rest": 73}, "shares_of_the_highest_filled_state_percent": {"F 2p": 94, "the rest": 6}, "shares_of_the_lowest_empty_state_percent": {"In 5s": 17, "F 2p": 7, "the rest": 76}}, "structure": {"cell": {"a": 9.341}, "sites": [["Fr", "8c", 0.25, 0.25, 0.25], ["K", "4a", 0, 0, 0], ["In", "4b", 0.5, 0.5, 0.5], ["F", "24e", 0.2766, 0, 0]], "relaxed_in": "r²SCAN", "starting_structure": "a guess, made by putting other elements into another crystal's structure, with its cell estimated from like compounds, by learned potentials and a fit to DFT's volumes"}, "ground_state": {"method": "r²SCAN", "program": "our DFT code", "energy_above_hull_meV_per_atom": 0, "magnetic_order": "none"}, "notes_on_the_results": {"notes": ["The highest energy at which K 3p holds most of the states is −9.06 eV, and the next band begins 5.25 eV above that.", "The rest of the states lies in shells that aren't named, such as most elements' outer s, or in no orbital, as between the atoms. At the conduction-band bottom it is so large that the named shells are a poor description. Most metals' empty p shells aren't projected on, so their neighbours' counts and shares take in part of that weight."]}, "run_times": {"this_property": ["Our DFT code, r²SCAN single point with density of states (10 atoms, 5×5×5 k-mesh, 11×11×11 k-mesh for the density of states): 11 s on 16 vCPUs (Intel Xeon)."]}}